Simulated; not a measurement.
{"subject": "Diffusion of H along the coherent interface of Rh(111) with Ru(0001)", "series": ["Solutes and the host's own atoms diffusing along the coherent interface of Rh(111) with Ru(0001), in which the moving element changes", "Diffusion of H along interfaces of Rh (fcc), in which the liner or cap changes"], "method": "Plane-wave PAW r²SCAN, at a cutoff of 510 eV, with no spin–orbit coupling, zero-point energy, tunnelling or entropy. The periodic cell has 132 sites and one defect, 9.3 Å from its images. Its size is fixed, as are the atoms at its second interface, 15.4 Å away through the Rh and 8.5 Å on the other side. The perfect crystal's cell has 108 sites, and meshes that are about as dense. A learned potential proposed the defect's forms and the hops between them, some of several atoms at once, from 4.5 Å into the Rh, where heights are negative, to 1.0 Å beyond the interface. The guest wasn't tried on the sites of the Ru or inside that, where it may lie lower. An optimiser of ours then relaxed on r²SCAN's forces the forms that might be lowest, and the forms and saddles of the lowest routes, aiming at 0.03 eV/Å, on 6 k-points and with a Gaussian smearing of 0.25 eV. Those runs had no spin. Hops in which atoms pass from site to site in a ring round the cell were left out. Each relaxed hop was traced from end to end, in steps that move no atom by more than about 0.7 Å, so a short one may have no points but its ends and its top. No frequencies were calculated. Each energy is a single point on 33 k-points, with a search for lower electronic states, extrapolated from a smearing of 0.15 eV. There the program solves a few k-points and interpolates to the rest, and the search's trials take a coarser mesh. The other methods are such single points on r²SCAN's deciding structures, on 33 k-points, scaled to their own volume of Rh: PBEsol (480 eV, lengths × 0.9943) and RPBE (480 eV, lengths × 1.0142). Lengths, charges and moments are r²SCAN's. A route is a chain of hops that carries H on without end, at least partly along the named direction, and its migration barrier is its highest point over that defect's lowest form. Each activation energy counts from the lowest state in its own cell, so where the interface binds the mover it can have a higher one than the crystal and still carry more. An activation energy adds the cost of forming that defect from the lowest state of H in the same cell, with the host's atoms taken from or given to the perfect crystal. H was made to travel only as an interstitial.", "known_errors": "In random cases without a gap, a second search, twice as hard and on another potential, changed the easiest direction's value by 0.03 eV on average (2% of the mean value), and by over 0.1 eV in 4 of 32, and the other direction's by 0.02 eV on average (1% of the mean value), and by over 0.1 eV in 3 of 32. In tests, mostly of metals' grain boundaries, a new search in a cell of about twice the area changed the easiest direction's value by 0.15 eV on average (8% of the mean value), and by over 0.1 eV in 7 of 12, and the other direction's by 0.13 eV on average (6% of the mean value), and by over 0.1 eV in 3 of 11. One ordered boundary or interface at 0 K isn't a real one, which is more disordered and has many routes.", "lab_check": "This sort missed its lab check, of activation energies along wires' interfaces. Differences between liners or caps were off by 0.39 eV, or 128% of their measured size. Real liners and caps are often amorphous, and ours are crystals.", "clean_interface": {"method": "r²SCAN", "surface_cells_of_wire_and_partner": [1, 1], "angle_between_their_shortest_lattice_vectors_deg": 0.0, "wire_strain_percent": 0, "partner_principal_strains_percent": [-0.6, -0.6], "wire_thickness_A": 15.4, "partner_thickness_A": 8.5, "wire_atoms_in_a_full_layer": 12, "wire_atoms_added_at_the_interface": 0, "wires_outer_layers": [{"atoms": 12, "spacing_from_the_partners_first_layer_A": 2.16}], "pairs_across_the_interface": {"Rh-Ru": {"shortest_A": 2.66, "within_3.46_A": {"pairs_per_nm2": 48.0, "mean_A": 2.66}}}, "work_of_separation_J_m2": 5.1, "work_of_parting_one_layer_within_the_wire_J_m2": 4.34, "found_by": "learned potentials' searches over translations and the number of the wire's atoms, with the lowest forms relaxed in r²SCAN. The orientation and termination were chosen, and the interface was kept sharp."}, "in_the_perfect_crystal": [{"defect": "H on a site", "searched": {"PET-MAD": {"starts": 5, "forms": 1}, "r²SCAN": {"forms": 1}}, "forms": [{"form": "A", "H": {"neighbours_A": {"Rh": [1.81, 1.81, 1.81]}, "next_atom_beyond_those_A": 2.94, "Voronoi_volume_A3": 12.0, "from_the_nearest_Rh_site_A": 1.25, "Bader_charge_e": -0.11}, "over_the_lowest_form_eV": {"r²SCAN": 0.0}}], "lowest_form_over_the_lowest_state_of_H_here_eV": {"r²SCAN": 1.33, "PBEsol": 1.6, "RPBE": 1.29}}, {"defect": "H as an interstitial", "searched": {"PET-MAD": {"starts": 23, "forms": 2, "paths": 8}, "r²SCAN": {"forms": 2, "paths": 1}}, "forms": [{"form": "A", "H": {"neighbours_A": {"Rh": [1.94, 1.94, 1.94, 1.94, 1.94, 1.94]}, "next_atom_beyond_those_A": 3.3, "Voronoi_volume_A3": 7.3, "Bader_charge_e": -0.1}, "over_the_lowest_form_eV": {"r²SCAN": 0.0}}, {"form": "B", "H": {"neighbours_A": {"Rh": [1.74, 1.74, 1.74, 1.74]}, "next_atom_beyond_those_A": 3.16, "Voronoi_volume_A3": 8.3, "Bader_charge_e": -0.18}, "over_the_lowest_form_eV": {"r²SCAN": 0.24}}], "lowest_form_over_the_lowest_state_of_H_here_eV": {"r²SCAN": 0.0, "PBEsol": 0.0, "RPBE": 0.0}, "main_hops": [{"hop": 1, "between_forms": ["A", "B"], "atoms_that_move_A": [["H", 1.64]], "H_at_the_top": {"neighbours_A": {"Rh": [1.67, 1.67, 1.68]}, "next_atom_beyond_those_A": 2.21, "Voronoi_volume_A3": 8.2, "Bader_charge_e": -0.14}, "top_over_its_two_ends_eV": {"r²SCAN": [0.38, 0.14]}, "top_over_the_lowest_form_eV": {"r²SCAN": 0.38}}], "lowest_route_in_any_direction": {"hops_in_a_repeat": 2, "repeat_A": 2.69, "highest_hop": 1, "migration_barrier_eV": {"r²SCAN": 0.38, "PBEsol": 0.49, "RPBE": 0.37}}}], "at_the_interface": [{"defect": "H on a site", "searched": {"PET-MAD": {"starts": 10, "forms": 3}, "r²SCAN": {"forms": 2}}, "forms": [{"form": "A", "H": {"height_A": -3.7, "neighbours_A": {"Rh": [1.8, 1.8, 1.84]}, "next_atom_beyond_those_A": 2.94, "Voronoi_volume_A3": 12.1, "from_the_nearest_Rh_site_A": 1.24, "Bader_charge_e": -0.11}, "over_the_lowest_form_eV": {"r²SCAN": 0.0}}, {"form": "B", "H": {"height_A": -4.56, "neighbours_A": {"Rh": [1.81, 1.81, 1.82]}, "next_atom_beyond_those_A": 2.93, "Voronoi_volume_A3": 12.0, "from_the_nearest_Rh_site_A": 1.25, "Bader_charge_e": -0.11}, "over_the_lowest_form_eV": {"r²SCAN": 0.03}}], "lowest_form_over_the_lowest_state_of_H_here_eV": {"r²SCAN": 1.34, "PBEsol": 1.6, "RPBE": 1.31}}, {"defect": "H as an interstitial", "searched": {"PET-MAD": {"starts": 77, "forms": 8, "paths": 96}, "r²SCAN": {"forms": 3, "paths": 1, "further_tops_looked_at": 5}}, "forms": [{"form": "A", "H": {"height_A": -2.29, "neighbours_A": {"Rh": [1.9, 1.9, 1.91, 1.99, 2.0, 2.0]}, "next_atom_beyond_those_A": 3.24, "Voronoi_volume_A3": 7.4, "Bader_charge_e": -0.11}, "over_the_lowest_form_eV": {"r²SCAN": 0.0}}, {"form": "B", "H": {"height_A": -4.37, "neighbours_A": {"Rh": [1.92, 1.92, 1.92, 1.96, 1.96, 1.96]}, "next_atom_beyond_those_A": 3.29, "Voronoi_volume_A3": 7.3, "Bader_charge_e": -0.1}, "over_the_lowest_form_eV": {"r²SCAN": 0.03}}, {"form": "C", "H": {"height_A": -2.75, "neighbours_A": {"Rh": [1.74, 1.74, 1.75, 1.76]}, "next_atom_beyond_those_A": 3.15, "Voronoi_volume_A3": 8.4, "Bader_charge_e": -0.19}, "over_the_lowest_form_eV": {"r²SCAN": 0.21}}], "lowest_form_over_the_lowest_state_of_H_here_eV": {"r²SCAN": 0.0, "PBEsol": 0.0, "RPBE": 0.0}, "main_hops": [{"hop": 1, "between_forms": ["A", "C"], "atoms_that_move_A": [["H", 1.63]], "H_at_the_top": {"height_A": -2.57, "neighbours_A": {"Rh": [1.67, 1.68, 1.69]}, "next_atom_beyond_those_A": 2.22, "Voronoi_volume_A3": 8.3, "Bader_charge_e": -0.15}, "top_over_its_two_ends_eV": {"r²SCAN": [0.35, 0.14]}, "top_over_the_lowest_form_eV": {"r²SCAN": 0.35}}], "lowest_route_along_[-101]": {"hops_in_a_repeat": 2, "repeat_A": {"[-101]": 1.34, "[1-21]": 2.33}, "highest_hop": 1, "migration_barrier_eV": {"r²SCAN": 0.35, "PBEsol": 0.46, "RPBE": 0.34}}, "lowest_route_along_[1-21]": {"hops_in_a_repeat": 2, "repeat_A": {"[-101]": 1.34, "[1-21]": 2.33}, "highest_hop": 1, "migration_barrier_eV": {"r²SCAN": 0.35, "PBEsol": 0.46, "RPBE": 0.34}}}], "result": {"in the perfect crystal": {"carried_in_r²SCAN_by": "H as an interstitial", "activation_energy_eV": {"r²SCAN": 0.38, "PBEsol": 0.49, "RPBE": 0.37}}, "along [-101]": {"carried_in_r²SCAN_by": "H as an interstitial", "activation_energy_eV": {"r²SCAN": 0.35, "PBEsol": 0.46, "RPBE": 0.34}}, "along [1-21]": {"carried_in_r²SCAN_by": "H as an interstitial", "activation_energy_eV": {"r²SCAN": 0.35, "PBEsol": 0.46, "RPBE": 0.34}}, "segregation_energy_eV_negative_if_bound": {"r²SCAN": -0.04, "PBEsol": -0.04, "RPBE": -0.04}, "easiest_top_over_the_lowest_state_in_the_perfect_crystal_eV": {"r²SCAN": 0.3, "PBEsol": 0.42, "RPBE": 0.3}, "easiest_direction_less_the_perfect_crystal_eV": {"r²SCAN": -0.03, "PBEsol": -0.03, "RPBE": -0.03}, "agreement": "In r²SCAN, PBEsol and RPBE the difference is within 0.05 eV of zero.", "with_the_segregation_energy_counted": {"about": "That difference plus the segregation energy is the change in the activation energy of the flux of H, while it's dilute and in equilibrium with the perfect crystal. A strongly bound one soon fills its sites, and then gains less.", "easiest_direction_less_the_perfect_crystal_eV": {"r²SCAN": -0.07, "PBEsol": -0.06, "RPBE": -0.08}, "agreement": "The methods agree on the sign. In r²SCAN, PBEsol and RPBE that flux has a lower activation energy along the interface. They span 0.02 eV, or 25% of the largest."}, "log10_rates": {"about": "The common logarithm of (kT/h) exp(−E/kT), per second, with that activation energy as E. The prefactor is assumed, and entropies and correlation are left out, so it may be off by a few powers of ten.", "at_100_C": {"easiest direction": {"r²SCAN": 8.2, "PBEsol": 6.7, "RPBE": 8.3, "spread": 1.6}, "perfect crystal": {"r²SCAN": 7.8, "PBEsol": 6.3, "RPBE": 7.9, "spread": 1.6}}, "at_400_C": {"easiest direction": {"r²SCAN": 10.5, "PBEsol": 9.7, "RPBE": 10.6, "spread": 0.9}, "perfect crystal": {"r²SCAN": 10.3, "PBEsol": 9.5, "RPBE": 10.4, "spread": 0.9}}}}, "structures": {"of": "H as an interstitial, at the interface, relaxed in r²SCAN", "cell_A": [[8.0618, 4.6545, 0.0], [-8.0618, 4.6545, 0.0], [1.3436, -0.7757, 23.9322]], "interface_at_z_A": 11.97, "symbols": "Rh Ru Rh Ru Rh Ru Rh Ru Rh Ru Rh Ru Rh Ru Rh Ru Rh Ru Rh Ru Rh Ru Rh Ru Rh Rh Rh Rh Rh Rh Ru Ru Ru Rh Rh Rh Rh Rh Rh Ru Ru Ru Rh Rh Rh Rh Rh Rh Ru Ru Ru Rh Rh Rh Rh Rh Rh Ru Ru Ru Rh Rh Rh Rh Rh Rh Ru Ru Ru Rh Rh Rh Rh Rh Rh Ru Ru Ru Rh Rh Rh Rh Rh Rh Ru Ru Ru Rh Rh Rh Rh Rh Rh Ru Ru Ru Rh Rh Rh Rh Rh Rh Ru Ru Ru Rh Rh Rh Rh Rh Rh Ru Ru Ru Rh Rh Rh Rh Rh Rh Ru Ru Ru Rh Rh Rh Rh Rh Rh Ru Ru Ru H", "lowest_form_A": [[-4.04, 3.88, 21.58], [-1.35, 2.33, 19.42], [-5.38, 6.21, 21.58], [-2.7, 4.66, 19.42], [-0.01, 1.56, 21.58], [2.68, 0.0, 19.42], [-1.35, 3.88, 21.58], [1.33, 2.33, 19.42], [-2.7, 6.21, 21.58], [-0.01, 4.66, 19.42], [1.33, 3.88, 21.58], [4.02, 2.33, 19.42], [-0.01, 6.21, 21.58], [2.68, 4.66, 19.42], [-1.35, 8.54, 21.58], [1.33, 6.99, 19.42], [4.02, 3.88, 21.58], [6.71, 2.33, 19.42], [2.68, 6.21, 21.58], [5.36, 4.66, 19.42], [1.33, 8.54, 21.58], [4.02, 6.99, 19.42], [5.36, 6.21, 21.58], [8.05, 4.66, 19.42], [-2.7, 3.11, 23.81], [-2.7, 3.11, 2.07], [-1.36, 2.33, 4.26], [-4.04, 3.88, 6.46], [-2.71, 3.11, 8.65], [-1.38, 2.34, 10.9], [-4.04, 3.89, 13.05], [-1.35, 2.33, 15.17], [-4.04, 3.88, 17.3], [-4.04, 5.44, 23.81], [-4.04, 5.43, 2.07], [-2.7, 4.66, 4.26], [-5.38, 6.21, 6.45], [-4.04, 5.44, 8.65], [-2.7, 4.66, 10.88], [-5.38, 6.21, 13.05], [-2.7, 4.66, 15.17], [-5.38, 6.21, 17.3], [1.33, 0.78, 23.81], [1.33, 0.78, 2.07], [2.68, 0.0, 4.26], [-0.01, 1.56, 6.44], [1.36, 0.76, 8.63], [2.69, -0.0, 10.89], [-0.01, 1.56, 13.06], [2.68, 0.01, 15.17], [-0.01, 1.56, 17.31], [-0.01, 3.11, 23.81], [-0.01, 3.11, 2.07], [1.34, 2.33, 4.26], [-1.36, 3.88, 6.45], [-0.01, 3.14, 8.63], [1.36, 2.34, 10.9], [-1.35, 3.89, 13.05], [1.34, 2.33, 15.17], [-1.35, 3.89, 17.3], [-1.35, 5.44, 23.81], [-1.35, 5.43, 2.07], [-0.01, 4.66, 4.26], [-2.7, 6.21, 6.45], [-1.36, 5.44, 8.65], [-0.01, 4.67, 10.89], [-2.7, 6.21, 13.05], [-0.01, 4.66, 15.17], [-2.7, 6.21, 17.3], [2.68, 3.11, 23.81], [2.68, 3.11, 2.07], [4.02, 2.33, 4.26], [1.34, 3.88, 6.45], [2.69, 3.11, 8.65], [4.02, 2.33, 10.88], [1.34, 3.89, 13.05], [4.02, 2.33, 15.17], [1.34, 3.89, 17.3], [1.33, 5.44, 23.81], [1.33, 5.43, 2.07], [2.68, 4.66, 4.26], [-0.01, 6.21, 6.45], [1.34, 5.44, 8.65], [2.68, 4.66, 10.88], [-0.01, 6.21, 13.05], [2.68, 4.66, 15.17], [-0.01, 6.21, 17.31], [-0.01, 7.76, 23.81], [-0.01, 7.76, 2.07], [1.33, 6.99, 4.26], [-1.35, 8.54, 6.45], [-0.01, 7.75, 8.65], [1.34, 6.98, 10.88], [-1.35, 8.54, 13.05], [1.33, 6.99, 15.17], [-1.35, 8.54, 17.3], [5.36, 3.11, 23.81], [5.36, 3.11, 2.07], [6.71, 2.33, 4.26], [4.02, 3.88, 6.46], [5.37, 3.1, 8.65], [6.7, 2.33, 10.88], [4.02, 3.89, 13.05], [6.71, 2.33, 15.17], [4.02, 3.88, 17.31], [4.02, 5.44, 23.81], [4.02, 5.43, 2.07], [5.36, 4.66, 4.26], [2.68, 6.21, 6.45], [4.02, 5.44, 8.65], [5.35, 4.65, 10.89], [2.68, 6.21, 13.05], [5.36, 4.66, 15.17], [2.68, 6.21, 17.3], [2.68, 7.76, 23.81], [2.68, 7.76, 2.07], [4.02, 6.99, 4.26], [1.33, 8.54, 6.45], [2.68, 7.76, 8.65], [4.02, 6.98, 10.88], [1.34, 8.54, 13.05], [4.02, 6.99, 15.17], [1.34, 8.54, 17.3], [6.71, 5.44, 23.81], [6.71, 5.43, 2.07], [8.05, 4.66, 4.26], [5.36, 6.21, 6.45], [6.68, 5.42, 8.63], [8.05, 4.63, 10.9], [5.36, 6.21, 13.05], [8.05, 4.66, 15.17], [5.36, 6.21, 17.3], [-0.01, 1.55, 9.68]], "top_of_the_easiest_route_A": [[-4.04, 3.88, 21.58], [-1.35, 2.33, 19.42], [-5.38, 6.21, 21.58], [-2.7, 4.66, 19.42], [-0.01, 1.56, 21.58], [2.68, 0.0, 19.42], [-1.35, 3.88, 21.58], [1.33, 2.33, 19.42], [-2.7, 6.21, 21.58], [-0.01, 4.66, 19.42], [1.33, 3.88, 21.58], [4.02, 2.33, 19.42], [-0.01, 6.21, 21.58], [2.68, 4.66, 19.42], [-1.35, 8.54, 21.58], [1.33, 6.99, 19.42], [4.02, 3.88, 21.58], [6.71, 2.33, 19.42], [2.68, 6.21, 21.58], [5.36, 4.66, 19.42], [1.33, 8.54, 21.58], [4.02, 6.99, 19.42], [5.36, 6.21, 21.58], [8.05, 4.66, 19.42], [-2.7, 3.11, 23.81], [-2.7, 3.1, 2.07], [-1.36, 2.33, 4.26], [-4.05, 3.88, 6.45], [-2.72, 3.1, 8.65], [-1.36, 2.33, 10.89], [-4.04, 3.89, 13.05], [-1.35, 2.34, 15.17], [-4.04, 3.89, 17.31], [-4.04, 5.44, 23.81], [-4.05, 5.43, 2.07], [-2.71, 4.66, 4.25], [-5.39, 6.21, 6.44], [-4.04, 5.43, 8.65], [-2.69, 4.66, 10.88], [-5.36, 6.21, 13.07], [-2.69, 4.66, 15.17], [-5.38, 6.22, 17.31], [1.33, 0.78, 23.81], [1.33, 0.78, 2.07], [2.67, 0.0, 4.26], [-0.02, 1.55, 6.44], [1.36, 0.68, 8.59], [2.69, -0.0, 10.89], [-0.02, 1.56, 13.07], [2.68, 0.0, 15.17], [-0.01, 1.56, 17.31], [-0.01, 3.11, 23.81], [-0.02, 3.1, 2.07], [1.33, 2.33, 4.26], [-1.38, 3.89, 6.43], [-0.08, 3.18, 8.59], [1.37, 2.35, 10.99], [-1.35, 3.89, 13.05], [1.34, 2.33, 15.17], [-1.35, 3.89, 17.31], [-1.36, 5.44, 23.81], [-1.36, 5.43, 2.07], [-0.02, 4.66, 4.26], [-2.71, 6.21, 6.45], [-1.37, 5.45, 8.65], [-0.01, 4.67, 10.89], [-2.69, 6.22, 13.05], [-0.01, 4.66, 15.17], [-2.69, 6.22, 17.31], [2.67, 3.11, 23.81], [2.67, 3.1, 2.07], [4.01, 2.33, 4.26], [1.33, 3.88, 6.44], [2.68, 3.11, 8.65], [4.03, 2.33, 10.89], [1.34, 3.91, 13.07], [4.03, 2.33, 15.17], [1.34, 3.89, 17.31], [1.33, 5.43, 23.81], [1.33, 5.43, 2.07], [2.67, 4.66, 4.26], [-0.02, 6.2, 6.45], [1.33, 5.44, 8.65], [2.68, 4.67, 10.89], [-0.0, 6.22, 13.05], [2.68, 4.66, 15.17], [-0.01, 6.22, 17.31], [-0.01, 7.76, 23.81], [-0.02, 7.76, 2.07], [1.33, 6.98, 4.25], [-1.36, 8.54, 6.46], [-0.02, 7.75, 8.65], [1.34, 6.99, 10.88], [-1.35, 8.54, 13.05], [1.34, 6.99, 15.17], [-1.35, 8.54, 17.31], [5.36, 3.11, 23.81], [5.36, 3.1, 2.07], [6.7, 2.33, 4.26], [4.01, 3.88, 6.45], [5.36, 3.1, 8.65], [6.71, 2.34, 10.89], [4.03, 3.89, 13.05], [6.71, 2.34, 15.17], [4.02, 3.89, 17.31], [4.02, 5.43, 23.81], [4.02, 5.43, 2.07], [5.36, 4.66, 4.26], [2.67, 6.2, 6.45], [4.02, 5.43, 8.65], [5.37, 4.66, 10.88], [2.68, 6.22, 13.05], [5.37, 4.66, 15.17], [2.68, 6.22, 17.31], [2.67, 7.76, 23.81], [2.67, 7.76, 2.07], [4.01, 6.98, 4.26], [1.32, 8.52, 6.43], [2.68, 7.74, 8.65], [4.02, 6.98, 10.88], [1.34, 8.54, 13.05], [4.02, 6.99, 15.17], [1.34, 8.54, 17.31], [6.7, 5.44, 23.81], [6.7, 5.43, 2.07], [8.04, 4.65, 4.26], [5.36, 6.21, 6.45], [6.7, 5.43, 8.65], [8.05, 4.65, 10.89], [5.37, 6.22, 13.05], [8.05, 4.66, 15.17], [5.37, 6.22, 17.31], [0.87, 2.06, 9.4]]}, "run_times": ["search for forms and paths on the learned potential PET-MAD, 12 runs (108 to 133 atoms): 2 to 328 s each on 8 vCPUs (AMD EPYC, Intel Xeon).", "search for forms and paths on the learned potential PET-MAD (133 atoms): 1,220 s on 16 vCPUs (AMD EPYC).", "r²SCAN relaxations of forms, paths and saddles in the DFT code, 6 runs (132 to 133 atoms): 114 to 1,337 s each on 16 vCPUs (AMD EPYC, Intel Xeon).", "r²SCAN single point, with a search for lower electronic states, in the DFT code, 8 runs (108 to 133 atoms): 38 to 71 s each on one H100.", "PBEsol stresses of the perfect crystal, for its lattice, in the DFT code (1 atoms): 6 s on 16 vCPUs (AMD EPYC).", "PBEsol single point, with a search for lower electronic states, in the DFT code, 9 runs (108 to 133 atoms): 21 to 48 s each on one H100.", "RPBE stresses of the perfect crystal, for its lattice, in the DFT code (1 atoms): 5 s on 16 vCPUs (AMD EPYC).", "RPBE single point, with a search for lower electronic states, in the DFT code, 9 runs (108 to 133 atoms): 22 to 45 s each on one H100.", "r²SCAN relaxations of forms, paths and saddles in the DFT code, 4 runs (108 to 109 atoms): 392 to 655 s each on 8 vCPUs (Intel Xeon).", "r²SCAN single point, with a search for lower electronic states, in the DFT code, 4 runs (108 to 109 atoms): 302 to 1,142 s each on 16 vCPUs (AMD EPYC 9R45, Intel Xeon).", "PBEsol single point, with a search for lower electronic states, in the DFT code (108 atoms): 21 s on one H200.", "RPBE single point, with a search for lower electronic states, in the DFT code (108 atoms): 22 s on one H200."]}